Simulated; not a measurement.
{"formula": "In4SnS7", "space_group": "Pc", "property": "effective masses", "method": {"name": "r²SCAN+rVV10 without spin–orbit coupling or phonons, as the bare bands' conductivity masses, averaged over each edge's carriers at 300 K", "program": "The DFT code and BoltzTraP2 26.3.1", "known_error": "In our tests against HSE06 with spin–orbit coupling, r²SCAN's mean masses were 8% off for the electrons of 12 semiconductors and 13% off for the holes of nine, which were mostly too light."}, "notes": ["A carrier's mass is the harmonic mean over directions.", "The distance to the next band is the least at one k-point, among the states within 0.1 eV of the edge.", "Coordinates of k are in the reciprocal axes of the conventional cell.", "The remaining notes are on the crystal's structure and ground state.", "The gap in r²SCAN+rVV10 is typically 20 to 30% too narrow, by our tests."], "values": {"electron_mass_mₑ": 0.41, "electron_masses_by_direction_mₑ": {"at 10° from a": 0.31, "along b": 0.34, "at 10° from the normal to the ab plane": 0.88}, "electron_density_of_states_mass_mₑ": 0.44, "effective_density_of_conduction_states_at_300_K_per_cm3": 7.3e+18, "conduction_bottom_at": "Γ", "distance_to_the_next_conduction_band_eV": 0.34, "hole_mass_mₑ": 2.2, "hole_masses_by_direction_mₑ": {"at 12° from [10−1]": 1.5, "along b": 1.9, "at 19° from [101]": 5.9}, "hole_density_of_states_mass_mₑ": 2.1, "effective_density_of_valence_states_at_300_K_per_cm3": 7.9e+19, "valence_top_at": "zone-boundary point k = (0.5, 0, 0)", "distance_to_the_next_valence_band_eV": 0.0}, "structure": {"cell": {"a": 7.735, "b": 6.812, "c": 13.217, "beta": 108.24}, "sites": [["In", "2a", 0, 0.071, 0], ["In", "2a", 0.2598, 0.415, 0.5164], ["In", "2a", 0.3919, 0.26, 0.2541], ["In", "2a", 0.5151, 0.0849, 0.0058], ["Sn", "2a", 0.8715, 0.3522, 0.2113], ["S", "2a", 0.1021, 0.0708, 0.2003], ["S", "2a", 0.2178, 0.2536, 0.9284], ["S", "2a", 0.3756, 0.3972, 0.7071], ["S", "2a", 0.506, 0.2631, 0.4535], ["S", "2a", 0.6303, 0.0727, 0.2047], ["S", "2a", 0.7421, 0.2934, 0.9684], ["S", "2a", 0.9619, 0.2643, 0.4304]], "relaxed_in": "r²SCAN+rVV10", "starting_structure": "a guess, made by putting other elements into another crystal's structure, and relaxing or resizing it with learned potentials"}, "ground_state": {"method": "r²SCAN+rVV10", "program": "dft", "energy_above_hull_meV_per_atom": 65, "magnetic_order": "none"}, "run_times": {"this_property": ["r²SCAN+rVV10 single point with band energies, 6 runs (24 atoms, 18 k-points): from 28 s (bands at 32 k-points) to 2.2 min (bands at 320 k-points) on 16 vCPUs (AMD EPYC), summing to 8.5 min.", "BoltzTraP2, band interpolation and Boltzmann transport (24 atoms, 6 bands, 592 irreducible k-points): 12 s on 4 vCPUs (AMD EPYC).", "Together these used 2.3 vCPU-hours."]}}